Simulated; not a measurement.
{"subject": "Diffusion of the Si vacancy along the coincidence interface of tetragonal MoSi2(110) with β-Si3N4(0001)", "series": ["Vacancies, alone or with a guest, diffusing along the coincidence interface of tetragonal MoSi2(110) with β-Si3N4(0001), in which the moving element changes", "Diffusion of the Si vacancy along interfaces of MoSi2 (C11b), in which the liner or cap changes"], "method": "Plane-wave PAW r²SCAN, at a cutoff of 510 eV, with no spin–orbit coupling, zero-point energy, tunnelling or entropy. The periodic cell has 110 sites and one defect, 7.8 Å from its images. Its size is fixed, as are the atoms at its second interface, 13.6 Å away through the MoSi2 and 12.1 Å on the other side. The perfect crystal's cell has 81 sites, and meshes that are about as dense. The perfect crystal's lowest form was also relaxed in r²SCAN in a cell of 432 sites. That changes its lowest energy by -0.51 eV in r²SCAN, -0.42 eV in PBEsol and -0.42 eV in RPBE, and the segregation energies count from there. The perfect crystal's barriers are still the smaller cell's. A learned potential proposed the defect's forms and the hops between them, some of several atoms at once, from 4.5 Å into the MoSi2, where heights are negative, to 1.0 Å beyond the interface. Any Si site of the Si3N4 in that zone counted as the wire's do. An optimiser of ours then relaxed on r²SCAN's forces the forms that might be lowest, and the forms and saddles of the lowest routes, aiming at 0.03 eV/Å, on 6 k-points and with a Gaussian smearing of 0.25 eV. Those runs had no spin. For some lesser hop it found only a path that stays under the route's top, and no saddle. Hops in which atoms pass from site to site in a ring round the cell, or that take an antisite about half its width from the rest of the defect, were left out. Each relaxed hop was traced from end to end, in steps that move no atom by more than about 1 Å, so a short one may have no points but its ends and its top. No frequencies were calculated. Each energy is a single point on 42 k-points, with a search for lower electronic states, extrapolated from a smearing of 0.15 eV. There the program solves a few k-points and interpolates to the rest, and the search's trials take a coarser mesh. The other methods are such single points on r²SCAN's deciding structures, on 42 k-points, scaled to their own volume of MoSi2: PBEsol (480 eV, lengths × 0.9978) and RPBE (480 eV, lengths × 1.0101). Lengths, charges and moments are r²SCAN's. A route is a chain of hops that carries the defect on without end, at least partly along the named direction, and its migration barrier is its highest point over that defect's lowest form. Either element could hop into the vacancy, making antisites near it (up to three in the search's starts), so the defect is any such group that lacks one Si atom, and it travels whole. Routes that need a second vacancy are left out. The clean interface has the crystal's composition, and a strongly bound defect may mean that a real one doesn't. Each migration barrier counts from the lowest state in its own cell, so where the interface binds the mover it can have a higher one than the crystal and still carry more.", "known_errors": "In random cases without a gap, a second search, twice as hard and on another potential, changed the easiest direction's value by 0.03 eV on average (2% of the mean value), and by over 0.1 eV in 4 of 32, and the other direction's by 0.02 eV on average (1% of the mean value), and by over 0.1 eV in 3 of 32. In tests, mostly of metals' grain boundaries, a new search in a cell of about twice the area changed the easiest direction's value by 0.15 eV on average (8% of the mean value), and by over 0.1 eV in 7 of 12, and the other direction's by 0.13 eV on average (6% of the mean value), and by over 0.1 eV in 3 of 11. One ordered boundary or interface at 0 K isn't a real one, which is more disordered and has many routes. In MoSi2 and WSi2 a defect's energy can converge slowly with the cell's size. So a weak binding's sign may differ at a lower coverage. ", "lab_check": "This sort missed its lab check, of activation energies along wires' interfaces. Differences between liners or caps were off by 0.39 eV, or 128% of their measured size. Real liners and caps are often amorphous, and ours are crystals.", "clean_interface": {"method": "r²SCAN", "surface_cells_of_wire_and_partner": [3, 1], "angle_between_their_shortest_lattice_vectors_deg": 29.9, "wire_strain_percent": 0, "partner_principal_strains_percent": [3.1, 2.8], "wire_thickness_A": 13.6, "partner_thickness_A": 12.1, "wire_atoms_in_a_full_layer": 9, "wire_atoms_added_at_the_interface": 0, "wires_outer_layers": [{"atoms": 9, "spacing_from_the_partners_first_layer_A": 2.05}], "pairs_across_the_interface": {"Mo-N": {"shortest_A": 2.8}, "Mo-Si": {"shortest_A": 2.46, "within_3.18_A": {"pairs_per_nm2": 5.6, "mean_A": 2.51}}, "Si-N": {"shortest_A": 1.77, "within_2.18_A": {"pairs_per_nm2": 7.5, "mean_A": 1.89}}, "Si-Si": {"shortest_A": 2.51, "within_2.66_A": {"pairs_per_nm2": 7.5, "mean_A": 2.57}}}, "work_of_parting_one_layer_within_the_wire_J_m2": 3.57, "found_by": "learned potentials' searches over translations and the number of the wire's formula units, with the lowest forms relaxed in r²SCAN. The orientation and termination were chosen, and the interface was kept sharp."}, "doubts": ["Some of these results are doubtful; see the notes after them."], "in_the_perfect_crystal": [{"defect": "the Si vacancy", "searched": {"PET-MAD": {"starts": 283, "forms": 243, "paths": 24}, "r²SCAN": {"forms": 8, "paths": 1}}, "forms": [{"form": "A", "emptiest_Si_site_before_it_was_emptied": {"neighbours_A": {"Si": [2.58, 2.63, 2.63, 2.63, 2.63, 3.2, 3.2, 3.2, 3.2], "Mo": [2.6, 2.6, 2.6, 2.6, 2.62]}, "next_atom_beyond_those_A": 4.11, "Voronoi_volume_A3": 13.4}, "nearest_atom_to_that_site_now_A": 2.46, "over_the_lowest_form_eV": {"r²SCAN": 0.0}}, {"form": "B", "antisites": ["Mo on Si, 2.6 Å from the empty site"], "element_of_the_empty_site": "Mo", "emptiest_Mo_site_before_it_was_emptied": {"neighbours_A": {"Si": [2.6, 2.6, 2.6, 2.6, 2.6, 2.6, 2.6, 2.6, 2.62, 2.62], "Mo": [3.2, 3.2, 3.2, 3.2]}, "next_atom_beyond_those_A": 4.14, "Voronoi_volume_A3": 13.3}, "nearest_atom_to_that_site_now_A": 2.0, "over_the_lowest_form_eV": {"r²SCAN": 3.05}}, {"form": "C", "antisites": ["Si on Mo, 2.6 Å from the empty site"], "atoms_between_sites": ["Mo"], "element_of_the_empty_site": "Si", "emptiest_Si_site_before_it_was_emptied": {"neighbours_A": {"Si": [2.58, 2.63, 2.63, 2.63, 2.63, 3.2, 3.2, 3.2, 3.2], "Mo": [2.6, 2.6, 2.6, 2.6, 2.62]}, "next_atom_beyond_those_A": 4.11, "Voronoi_volume_A3": 13.4}, "nearest_atom_to_that_site_now_A": 1.92, "host_atoms_well_off_their_sites": 1, "over_the_lowest_form_eV": {"r²SCAN": 3.39}}, {"form": "D", "antisites": ["Si on Mo, 2.6 Å from the empty site"], "atoms_between_sites": ["Mo"], "element_of_the_empty_site": "Si", "emptiest_Si_site_before_it_was_emptied": {"neighbours_A": {"Si": [2.58, 2.63, 2.63, 2.63, 2.63, 3.2, 3.2, 3.2, 3.2], "Mo": [2.6, 2.6, 2.6, 2.6, 2.62]}, "next_atom_beyond_those_A": 4.11, "Voronoi_volume_A3": 13.4}, "nearest_atom_to_that_site_now_A": 1.8, "host_atoms_well_off_their_sites": 1, "over_the_lowest_form_eV": {"r²SCAN": 4.11}}, {"form": "E", "antisites": ["Si on Mo, 2.6 Å from the empty site"], "atoms_between_sites": ["Mo"], "element_of_the_empty_site": "Si", "emptiest_Si_site_before_it_was_emptied": {"neighbours_A": {"Si": [2.58, 2.63, 2.63, 2.63, 2.63, 3.2, 3.2, 3.2, 3.2], "Mo": [2.6, 2.6, 2.6, 2.6, 2.62]}, "next_atom_beyond_those_A": 4.11, "Voronoi_volume_A3": 13.4}, "nearest_atom_to_that_site_now_A": 1.94, "over_the_lowest_form_eV": {"r²SCAN": 4.12}}, {"form": "F", "antisites": ["Si on Mo, 2.6 Å from the empty site"], "atoms_between_sites": ["Mo"], "element_of_the_empty_site": "Si", "emptiest_Si_site_before_it_was_emptied": {"neighbours_A": {"Si": [2.58, 2.63, 2.63, 2.63, 2.63, 3.2, 3.2, 3.2, 3.2], "Mo": [2.6, 2.6, 2.6, 2.6, 2.62]}, "next_atom_beyond_those_A": 4.11, "Voronoi_volume_A3": 13.4}, "nearest_atom_to_that_site_now_A": 2.16, "over_the_lowest_form_eV": {"r²SCAN": 4.24}}, {"form": "G", "antisites": ["Mo on Si, 3.2 Å from the empty site", "Si on Mo, 2.6 Å from the empty site"], "element_of_the_empty_site": "Si", "emptiest_Si_site_before_it_was_emptied": {"neighbours_A": {"Si": [2.58, 2.63, 2.63, 2.63, 2.63, 3.2, 3.2, 3.2, 3.2], "Mo": [2.6, 2.6, 2.6, 2.6, 2.62]}, "next_atom_beyond_those_A": 4.11, "Voronoi_volume_A3": 13.4}, "nearest_atom_to_that_site_now_A": 2.49, "over_the_lowest_form_eV": {"r²SCAN": 4.43}}], "main_hops": [{"hop": 1, "between_forms": ["A", "A"], "atoms_that_move_A": [["Si", 2.36]], "Si_at_the_top": {"neighbours_A": {"Mo": [2.36, 2.36], "Si": [2.53, 2.53, 2.66, 2.66]}, "next_atom_beyond_those_A": 3.14, "Voronoi_volume_A3": 16.4, "Bader_charge_e": 0.08}, "top_over_its_two_ends_eV": {"r²SCAN": [0.58, 0.58]}, "top_over_the_lowest_form_eV": {"r²SCAN": 0.58}}], "lowest_route_in_any_direction": {"hops_in_a_repeat": 2, "repeat_A": 3.2, "highest_hop": 1, "migration_barrier_eV": {"r²SCAN": 0.58, "PBEsol": 0.59, "RPBE": 0.53}}}], "at_the_interface": [{"defect": "the Si vacancy", "searched": {"PET-MAD": {"starts": 794, "forms": 261, "paths": 505}, "r²SCAN": {"forms": 10, "paths": 7, "further_tops_looked_at": 30}}, "forms": [{"form": "A", "emptiest_Si_site_before_it_was_emptied": {"height_A": -1.03, "neighbours_A": {"N": [2.1], "Mo": [2.5, 2.61, 2.69, 2.7], "Si": [2.58, 2.61, 2.66, 2.69, 2.75]}, "next_atom_beyond_those_A": 2.96, "Voronoi_volume_A3": 13.2}, "nearest_atom_to_that_site_now_A": 2.15, "over_the_lowest_form_eV": {"r²SCAN": 0.0}}, {"form": "B", "antisites": ["Mo on Si, 4.0 Å from the empty site", "Si on Mo, 2.6 Å from the empty site"], "atoms_between_sites": ["Si"], "element_of_the_empty_site": "Si", "emptiest_Si_site_before_it_was_emptied": {"height_A": -1.25, "neighbours_A": {"Si": [2.49, 2.5, 2.58, 2.73], "Mo": [2.53, 2.59, 2.65, 2.65]}, "next_atom_beyond_those_A": 3.05, "Voronoi_volume_A3": 15.3}, "nearest_atom_to_that_site_now_A": 1.71, "host_atoms_well_off_their_sites": 1, "over_the_lowest_form_eV": {"r²SCAN": 0.06}}, {"form": "C", "emptiest_Si_site_before_it_was_emptied": {"height_A": -1.24, "neighbours_A": {"Si": [2.48, 2.53, 2.54, 2.77, 2.98], "Mo": [2.54, 2.55, 2.58, 2.73]}, "next_atom_beyond_those_A": 3.16, "Voronoi_volume_A3": 15.1}, "nearest_atom_to_that_site_now_A": 2.29, "over_the_lowest_form_eV": {"r²SCAN": 0.26}}, {"form": "D", "emptiest_Si_site_before_it_was_emptied": {"height_A": -1.25, "neighbours_A": {"Si": [2.49, 2.5, 2.58, 2.73], "Mo": [2.53, 2.59, 2.65, 2.65]}, "next_atom_beyond_those_A": 3.05, "Voronoi_volume_A3": 15.3}, "nearest_atom_to_that_site_now_A": 2.42, "over_the_lowest_form_eV": {"r²SCAN": 0.41}}, {"form": "E", "emptiest_Si_site_before_it_was_emptied": {"height_A": -1.25, "neighbours_A": {"Si": [2.49, 2.5, 2.58, 2.73], "Mo": [2.53, 2.59, 2.65, 2.65]}, "next_atom_beyond_those_A": 3.05, "Voronoi_volume_A3": 15.3}, "nearest_atom_to_that_site_now_A": 1.66, "host_atoms_well_off_their_sites": 1, "over_the_lowest_form_eV": {"r²SCAN": 0.42}}, {"form": "F", "emptiest_Si_site_before_it_was_emptied": {"height_A": -0.92, "neighbours_A": {"N": [1.91]}, "next_atom_beyond_those_A": 2.49, "Voronoi_volume_A3": 12.8}, "nearest_atom_to_that_site_now_A": 2.01, "over_the_lowest_form_eV": {"r²SCAN": 0.53}}, {"form": "G", "emptiest_Si_site_before_it_was_emptied": {"height_A": -1.24, "neighbours_A": {"Si": [2.48, 2.53, 2.54, 2.77, 2.98], "Mo": [2.54, 2.55, 2.58, 2.73]}, "next_atom_beyond_those_A": 3.16, "Voronoi_volume_A3": 15.1}, "nearest_atom_to_that_site_now_A": 1.69, "host_atoms_well_off_their_sites": 1, "over_the_lowest_form_eV": {"r²SCAN": 0.57}}, {"form": "H", "emptiest_Si_site_before_it_was_emptied": {"height_A": -0.64, "neighbours_A": {"N": [1.77]}, "next_atom_beyond_those_A": 2.42, "Voronoi_volume_A3": 14.0}, "nearest_atom_to_that_site_now_A": 1.68, "over_the_lowest_form_eV": {"r²SCAN": 0.58}}, {"form": "I", "emptiest_Si_site_before_it_was_emptied": {"height_A": -1.25, "neighbours_A": {"Si": [2.49, 2.5, 2.58, 2.73], "Mo": [2.53, 2.59, 2.65, 2.65]}, "next_atom_beyond_those_A": 3.05, "Voronoi_volume_A3": 15.3}, "nearest_atom_to_that_site_now_A": 1.64, "host_atoms_well_off_their_sites": 2, "over_the_lowest_form_eV": {"r²SCAN": 0.68}}], "main_hops": [{"hop": 1, "between_forms": ["F", "E"], "atoms_that_move_A": [["Si", 1.5]], "Si_at_the_top": {"height_A": -1.02, "neighbours_A": {"N": [2.35], "Mo": [2.38, 2.44, 2.93], "Si": [2.56, 2.8, 2.9]}, "next_atom_beyond_those_A": 3.2, "Voronoi_volume_A3": 17.0, "Bader_charge_e": 0.22}, "top_over_its_two_ends_eV": {"r²SCAN": [0.36, 0.47]}, "top_over_the_lowest_form_eV": {"r²SCAN": 0.89}}, {"hop": 2, "between_forms": ["G", "H"], "atoms_that_move_A": [["Si", 2.21]], "Si_at_the_top": {"height_A": -1.1, "neighbours_A": {"N": [2.3], "Mo": [2.33, 2.36], "Si": [2.52, 2.6, 2.65]}, "next_atom_beyond_those_A": 2.99, "Voronoi_volume_A3": 15.7, "Bader_charge_e": 0.36}, "top_over_its_two_ends_eV": {"r²SCAN": [0.45, 0.45]}, "top_over_the_lowest_form_eV": {"r²SCAN": 1.02}}, {"hop": 3, "between_forms": ["G", "F"], "atoms_that_move_A": [["Si", 2.68], ["Si", 1.02]], "Si_at_the_top": {"height_A": -0.88, "neighbours_A": {"N": [2.28], "Mo": [2.4, 2.42, 2.57], "Si": [2.52, 2.6, 2.73]}, "next_atom_beyond_those_A": 3.19, "Voronoi_volume_A3": 15.7, "Bader_charge_e": 0.26}, "top_over_its_two_ends_eV": {"r²SCAN": [0.58, 0.63]}, "top_over_the_lowest_form_eV": {"r²SCAN": 1.16}}, {"hop": 4, "between_forms": ["I", "H"], "atoms_that_move_A": [["Si", 1.67]], "Si_at_the_top": {"height_A": -0.69, "neighbours_A": {"N": [1.91]}, "next_atom_beyond_those_A": 2.44, "Voronoi_volume_A3": 16.9, "Bader_charge_e": 0.49, "moment_muB": 0.04}, "top_over_its_two_ends_eV": {"r²SCAN": [0.63, 0.73]}, "top_over_the_lowest_form_eV": {"r²SCAN": 1.3}}], "lowest_route_along_[-111]": {"hops_in_a_repeat": 5, "repeat_A": {"[-111]": 6.77, "the normal to [-111]": 3.92}, "highest_hop": 4, "migration_barrier_eV": {"r²SCAN": 1.3, "PBEsol": 1.05, "RPBE": 1.16}}, "lowest_route_along_the_normal_to_[-111]": {"hops_in_a_repeat": 5, "repeat_A": {"[-111]": 6.77, "the normal to [-111]": 3.92}, "highest_hop": 4, "migration_barrier_eV": {"r²SCAN": 1.3, "PBEsol": 1.05, "RPBE": 1.16}}}], "result": {"in the perfect crystal": {"migration_barrier_eV": {"r²SCAN": 0.58, "PBEsol": 0.59, "RPBE": 0.53}}, "along [-111]": {"migration_barrier_eV": {"r²SCAN": 1.3, "PBEsol": 1.05, "RPBE": 1.16}}, "along the normal to [-111]": {"migration_barrier_eV": {"r²SCAN": 1.3, "PBEsol": 1.05, "RPBE": 1.16}}, "segregation_energy_eV_negative_if_bound": {"r²SCAN": -0.27, "PBEsol": -0.07, "RPBE": -0.11}, "easiest_top_over_the_lowest_state_in_the_perfect_crystal_eV": {"r²SCAN": 1.04, "PBEsol": 0.99, "RPBE": 1.05}, "easiest_direction_less_the_perfect_crystal_eV": {"r²SCAN": 0.72, "PBEsol": 0.47, "RPBE": 0.63}, "agreement": "The methods agree on the sign. In r²SCAN, PBEsol and RPBE the migration barrier is higher along the interface. They span 0.25 eV, or 35% of the largest.", "with_the_segregation_energy_counted": {"about": "That difference plus the segregation energy is the change in the activation energy of the flux that this defect carries, while it's dilute and in equilibrium with the perfect crystal. A strongly bound one soon fills its sites, and then gains less. Another defect may carry more.", "easiest_direction_less_the_perfect_crystal_eV": {"r²SCAN": 0.46, "PBEsol": 0.4, "RPBE": 0.52}, "agreement": "The methods agree on the sign. In r²SCAN, PBEsol and RPBE that flux has a higher activation energy along the interface. They span 0.12 eV, or 23% of the largest."}, "log10_rates": {"about": "The common logarithm of (kT/h) exp(−E/kT), per second, with that migration barrier as E. The prefactor is assumed, and entropies and correlation are left out, so it may be off by a few powers of ten. It's for a defect that is already there.", "at_100_C": {"easiest direction": {"r²SCAN": -4.7, "PBEsol": -1.3, "RPBE": -2.8, "spread": 3.4}, "perfect crystal": {"r²SCAN": 5.1, "PBEsol": 4.9, "RPBE": 5.7, "spread": 0.8}}, "at_400_C": {"easiest direction": {"r²SCAN": 3.4, "PBEsol": 5.3, "RPBE": 4.5, "spread": 1.9}, "perfect crystal": {"r²SCAN": 8.8, "PBEsol": 8.7, "RPBE": 9.2, "spread": 0.5}}}}, "structures": {"of": "the Si vacancy, at the interface, relaxed in r²SCAN", "cell_A": [[6.7653, 3.9183, 0.0], [-6.7868, 3.9183, 0.0], [-1.0811, -1.0037, 25.6823]], "interface_at_z_A": 12.84, "symbols": "Mo Mo Mo N N N N N N N N Si Si Si Si Si Si Si Si Si Si Si Si Mo Mo Mo Mo Mo Mo Mo Mo Mo Mo Mo Mo Mo Mo Mo N N N N N N N N N N N N N N N N N N N N N N N N Si Si Si Si Si Si Si Si Si Si Si Si Si Si Si Si Si Si Si Si Si Si Si Si Si Si Si Si Si Si Si Si Si Si Si Si Si Si Si Si Si Si Si Si Si Si Si", "lowest_form_A": [[5.3, 3.44, 0.5], [-3.77, 3.5, 0.37], [0.75, 3.45, 0.59], [2.17, 3.88, 22.61], [-4.62, 2.76, 22.4], [-0.24, 2.46, 22.42], [4.63, 2.5, 22.41], [-2.33, 3.89, 23.9], [-2.3, 1.15, 23.78], [0.05, 5.4, 23.95], [2.05, 1.28, 23.81], [0.76, 0.9, 0.51], [-2.58, 1.0, 25.52], [-1.41, 4.76, 0.24], [1.74, 1.27, 25.55], [3.09, 4.74, 0.55], [0.94, 5.97, 0.06], [1.09, 5.27, 22.54], [1.5, 2.25, 22.48], [3.91, 4.12, 22.48], [-1.15, 2.48, 23.9], [-1.73, 5.63, 23.9], [-4.08, 3.58, 23.82], [-0.38, 5.42, 2.72], [-2.64, 1.51, 2.74], [1.88, 1.49, 2.74], [0.74, 3.47, 4.98], [5.26, 3.47, 4.97], [-3.77, 3.47, 4.96], [1.88, 1.52, 7.19], [-0.39, 5.44, 7.21], [-2.64, 1.52, 7.21], [-3.81, 3.51, 9.46], [0.72, 3.48, 9.43], [5.26, 3.5, 9.44], [-2.78, 1.5, 11.71], [1.85, 1.7, 11.5], [-0.43, 5.53, 11.75], [2.22, 3.83, 13.92], [-4.57, 2.69, 13.79], [-0.21, 2.51, 13.95], [4.77, 2.55, 13.76], [-2.33, 3.89, 15.13], [-2.3, 1.05, 15.33], [0.14, 5.3, 15.28], [1.97, 1.31, 15.31], [2.19, 3.85, 16.71], [-4.58, 2.8, 16.67], [-0.29, 2.44, 16.73], [-2.1, 6.36, 16.66], [-2.34, 3.86, 18.11], [-2.31, 0.98, 18.16], [0.15, 5.32, 18.15], [1.95, 1.36, 18.16], [2.18, 3.86, 19.62], [-4.61, 2.82, 19.56], [-0.3, 2.42, 19.58], [4.68, 2.44, 19.56], [-2.34, 3.87, 21.06], [-2.33, 1.01, 21.01], [0.13, 5.31, 21.06], [1.96, 1.38, 21.02], [-4.89, 2.82, 2.66], [-0.39, 0.19, 2.66], [-0.39, 2.8, 2.71], [-2.65, 4.11, 2.57], [4.14, 2.79, 2.66], [1.88, 4.11, 2.71], [3.01, 4.79, 4.93], [0.73, 6.07, 4.94], [0.76, 0.86, 4.92], [-1.52, 2.16, 4.97], [-1.51, 4.78, 4.92], [3.0, 2.16, 4.95], [4.14, 2.84, 7.2], [1.86, 4.13, 7.24], [-4.9, 2.83, 7.22], [-0.39, 0.2, 7.22], [-0.38, 2.82, 7.24], [-2.66, 4.13, 7.24], [-1.5, 4.81, 9.51], [3.03, 2.23, 9.41], [2.97, 4.8, 9.53], [0.74, 6.07, 9.59], [0.73, 0.87, 9.44], [-1.56, 2.19, 9.54], [-0.54, 2.87, 12.24], [-2.65, 4.13, 11.59], [4.17, 2.63, 11.98], [-5.14, 3.25, 12.2], [-0.49, 0.41, 11.6], [1.09, 5.17, 13.8], [1.52, 2.2, 13.89], [3.98, 4.14, 13.9], [-1.27, 2.48, 15.28], [-1.6, 5.51, 15.18], [-4.07, 3.65, 15.21], [1.14, 5.29, 16.71], [1.47, 2.23, 16.72], [3.95, 4.05, 16.73], [-1.29, 2.44, 18.15], [-1.62, 5.49, 18.11], [-4.1, 3.67, 18.12], [1.13, 5.29, 19.61], [1.47, 2.24, 19.6], [3.94, 4.06, 19.59], [-1.29, 2.44, 21.02], [-1.63, 5.5, 21.01], [-4.11, 3.67, 21.0]], "top_of_the_easiest_route_A": [[5.3, 3.44, 0.5], [-3.77, 3.5, 0.37], [0.75, 3.45, 0.59], [2.17, 3.88, 22.61], [-4.62, 2.76, 22.4], [-0.24, 2.46, 22.42], [4.63, 2.5, 22.41], [-2.33, 3.89, 23.9], [-2.3, 1.15, 23.78], [0.05, 5.4, 23.95], [2.05, 1.28, 23.81], [0.76, 0.9, 0.51], [-2.58, 1.0, 25.52], [-1.41, 4.76, 0.24], [1.74, 1.27, 25.55], [3.09, 4.74, 0.55], [0.94, 5.97, 0.06], [1.09, 5.27, 22.54], [1.5, 2.25, 22.48], [3.91, 4.12, 22.48], [-1.15, 2.48, 23.9], [-1.73, 5.63, 23.9], [-4.08, 3.58, 23.82], [-0.39, 5.34, 2.74], [-2.65, 1.43, 2.76], [1.88, 1.41, 2.76], [0.74, 3.32, 5.0], [5.26, 3.32, 4.99], [-3.77, 3.33, 4.99], [1.88, 1.31, 7.24], [-0.39, 5.23, 7.24], [-2.63, 1.3, 7.23], [-3.77, 3.22, 9.48], [0.74, 3.22, 9.46], [5.25, 3.21, 9.48], [-2.62, 1.16, 11.6], [1.83, 1.26, 11.76], [-0.47, 5.07, 11.84], [2.29, 4.24, 13.82], [-4.5, 3.24, 13.61], [-0.18, 2.8, 13.92], [4.62, 2.65, 13.85], [-2.28, 4.1, 15.17], [-2.19, 1.22, 15.33], [0.21, 5.63, 15.18], [2.01, 1.63, 15.29], [2.23, 4.07, 16.66], [-4.55, 3.03, 16.6], [-0.25, 2.64, 16.74], [-2.06, 6.53, 16.68], [-2.31, 4.01, 18.11], [-2.28, 1.12, 18.17], [0.19, 5.46, 18.09], [1.98, 1.52, 18.14], [2.2, 3.95, 19.6], [-4.59, 2.92, 19.52], [-0.28, 2.52, 19.6], [4.71, 2.53, 19.56], [-2.34, 3.92, 21.05], [-2.32, 1.05, 21.03], [0.14, 5.35, 21.03], [1.97, 1.42, 21.01], [-4.89, 2.74, 2.67], [-0.39, 0.11, 2.67], [-0.39, 2.72, 2.71], [-2.65, 4.03, 2.59], [4.15, 2.71, 2.66], [1.89, 4.03, 2.72], [3.01, 4.64, 4.95], [0.73, 5.93, 4.96], [0.77, 0.71, 4.95], [-1.51, 2.02, 4.98], [-1.51, 4.64, 4.94], [3.01, 2.01, 4.97], [4.14, 2.62, 7.23], [1.86, 3.92, 7.26], [-4.89, 2.62, 7.27], [-0.38, -0.01, 7.27], [-0.37, 2.62, 7.23], [-2.66, 3.91, 7.26], [-1.5, 4.52, 9.48], [3.0, 1.89, 9.57], [2.98, 4.54, 9.46], [0.73, 5.82, 9.68], [0.77, 0.61, 9.53], [-1.5, 1.95, 9.53], [-0.48, 2.09, 12.33], [-3.28, 3.45, 12.15], [4.1, 2.47, 12.06], [1.89, 3.81, 11.63], [-0.29, -0.26, 11.62], [1.18, 5.68, 13.65], [1.58, 2.55, 13.87], [4.12, 4.32, 13.87], [-1.24, 2.7, 15.3], [-1.56, 5.7, 15.2], [-4.04, 3.96, 15.18], [1.19, 5.51, 16.64], [1.51, 2.45, 16.74], [4.0, 4.22, 16.71], [-1.26, 2.58, 18.16], [-1.58, 5.63, 18.11], [-4.07, 3.82, 18.1], [1.15, 5.39, 19.57], [1.48, 2.33, 19.61], [3.96, 4.14, 19.59], [-1.28, 2.49, 21.03], [-1.62, 5.54, 21.0], [-4.1, 3.71, 21.0]]}, "notes_on_the_results": {"doubts": ["For the Si vacancy, at the interface: at its highest point in either direction the two sides have sheared by 0.5 Å, which one defect couldn't do to a wide interface, so that barrier may depend on the cell's width."]}, "run_times": ["search for forms and paths on the learned potential PET-MAD (109 atoms): 3,317 s on 16 vCPUs (Intel Xeon).", "r²SCAN relaxations of forms, paths and saddles in the DFT code, 31 runs (80 to 109 atoms): 92 to 2,549 s each on 8 vCPUs (AMD EPYC, Intel Xeon).", "search for forms and paths on the learned potential PET-MAD, 16 runs (80 to 109 atoms): 3 to 1,074 s each on 8 vCPUs (AMD EPYC, Intel Xeon).", "r²SCAN single point, with a search for lower electronic states, in the DFT code, 25 runs (80 to 110 atoms): 231 to 1,461 s each on 8 vCPUs (AMD EPYC, Intel Xeon).", "PBEsol stresses of the perfect crystal, for its lattice, in the DFT code (3 atoms): 20 s on 16 vCPUs (AMD EPYC).", "PBEsol single point, with a search for lower electronic states, in the DFT code, 9 runs (80 to 110 atoms): 68 to 688 s each on 8 vCPUs (AMD EPYC, Intel Xeon).", "RPBE stresses of the perfect crystal, for its lattice, in the DFT code (3 atoms): 19 s on 16 vCPUs (AMD EPYC).", "RPBE single point, with a search for lower electronic states, in the DFT code, 9 runs (80 to 110 atoms): 96 to 1,013 s each on 8 vCPUs (AMD EPYC, Intel Xeon).", "r²SCAN relaxation (80 atoms): 115 s on 8 vCPUs (Intel Xeon).", "rev-vdW-DF2 stresses of the perfect crystal, for its lattice, in the DFT code (3 atoms): 36 s on 16 vCPUs (Intel Xeon).", "rev-vdW-DF2 single point, with a search for lower electronic states, in the DFT code, 2 runs (80 to 81 atoms): 86 to 112 s each on 8 vCPUs (AMD EPYC).", "r²SCAN relaxation (431 atoms): 16 s on one H100.", "r²SCAN single point, with a search for lower electronic states, in the DFT code, 2 runs (431 to 432 atoms): 56 to 69 s each on one H100.", "PBEsol single point, with a search for lower electronic states, in the DFT code, 2 runs (431 to 432 atoms): 24 to 35 s each on one H100.", "RPBE single point, with a search for lower electronic states, in the DFT code, 2 runs (431 to 432 atoms): 19 to 32 s each on one H100.", "rev-vdW-DF2 single point, with a search for lower electronic states, in the DFT code, 2 runs (431 to 432 atoms): 22 to 34 s each on one H100."]}